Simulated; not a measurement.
{"property": "ideal tensile strength", "host": "Mo", "host_structure": "bcc", "load": "tension along [1 0 0]", "guest": "Ti on 1 of 16 Mo sites", "cell": "Mo15Ti", "series": ["The ideal strength of bcc Mo in tension along [1 0 0], with a guest on 1 of 16 Mo sites", "The ideal strength of bcc Mo in tension along [1 0 0], by its share of Ti on Mo sites"], "definition": "The crystal is stretched along [1 0 0], which is z, with its atoms and the other five stresses relaxed. The x axis is along [0 1 0]. The guests form an ordered, neutral superlattice, whether or not so much would dissolve. Its planes of guests can set the peak, so a random solution's strength may be quite different. The ideal strength is the first peak of the true stress against the engineering strain, along a path that keeps the cell's periodicity and the symmetry that the load leaves. It is an upper bound for a crystal with no defects, and real ones usually fail far below it.", "method": "r²SCAN, PBEsol and RPBE each relaxed the crystal and followed its own path, in VASP 6.6.1 (a patched build), in a cell of 16 atoms with 432 k-points and Methfessel–Paxton smearing of 0.2 eV. All values are from plane waves to 600 eV and the PAW datasets Mo_sv_GW and Ti_sv_GW. Stresses were corrected for the basis's Pulay stress. An optimiser of ours relaxed whatever the load's symmetry leaves free, until what was left should change the stress by about 1% or 0.02 GPa, though a point, even the peak, can be some 6% high where the crystal is about to give way. The highest point was then nudged, within that symmetry, and relaxed again more tightly. A fall of under 2% or 0.12 GPa isn't counted as a peak. The peak is the highest calculated point, so its strain can be off by half a step, and its stress can be about 2% low. The runs had no spin, and at the highest stress a start from parallel moments found no lower state. With no load, the cell was also relaxed from a shake, which found nothing over 0.015 eV lower. The pure host's path, on its own usual k-mesh, was tested near its highest stress, and further back if it was unstable there. The test took the phonons by finite displacements (Phonopy), at the 32 wavevectors of a supercell of 32 atoms with 216 k-points, and long waves in every direction from the elastic constants under that stress. It misses instabilities at other wavevectors, and any that has healed by that strain. Wavevectors are in the conventional cell's reciprocal vectors. There is no spin–orbit coupling, zero-point motion or temperature.", "known_errors": "Values of this sort haven't been checked against measurements. In a sample of cases, a finer k-mesh with less smearing moved most peaks by under 1%, but several metals' by up to 7%. Where a curve pauses, the mesh can also decide whether that pause counts as the first peak, and so change the value severalfold. Single points in a second code, our DFT code, on the same structures gave most peak stresses within 2%, and all over 1 GPa within 6%. A metal's first slope is less certain than its peak. In tests of a metal with a guest, the finer mesh moved changes from the pure host of under 20% by up to 2 percentage points, so a smaller change means little.", "peak_stress_GPa": {"r2SCAN": 31.4, "PBEsol": 30.3, "RPBE": 27.3}, "strain_at_the_peak_percent": {"r2SCAN": 15.0, "PBEsol": 13.8, "RPBE": 13.9}, "how_the_path_ends": {"r2SCAN, PBEsol and RPBE": "The stress passes through a smooth peak."}, "earlier_instability": "Whether a distortion that the path forbids sets in earlier wasn't tested. In r²SCAN, in the pure host, no tested phonon or long wave is clearly unstable at a strain of 12.5%, where the stress is 100% of its highest.", "pure_host_peak_stress_on_the_same_k_points_GPa": {"r2SCAN": 31.6, "PBEsol": 30.1, "RPBE": 27.4}, "agreement_on_the_change": "Every method is within 2 percentage points of zero.", "unstrained_crystal": {"space_group": "Pm-3m (221)", "conventional_cell_to_which_the_indices_refer_as_a_mean_over_the_supercell": {"r2SCAN": {"a_ang": 3.151}, "PBEsol": {"a_ang": 3.129}, "RPBE": {"a_ang": 3.176}}, "volume_that_the_guest_adds_good_to_about_1_r2SCAN_ang3": -0.1, "structure_r2SCAN": {"cell_ang": [[0.0, 6.302, 0.0], [6.302, 0.0, 0.0], [0.0, 0.0, -6.302]], "atoms_ang": ["Mo 1.580 4.722 -4.722", "Mo 4.722 1.580 -4.722", "Mo 0.000 0.000 -3.151", "Mo 1.580 1.580 -1.580", "Mo 3.151 0.000 0.000", "Mo 0.000 3.151 0.000", "Mo 1.580 1.580 -4.722", "Mo 3.151 3.151 -3.151", "Mo 4.722 1.580 -1.580", "Mo 1.580 4.722 -1.580", "Mo 3.151 3.151 0.000", "Mo 4.722 4.722 -4.722", "Mo 0.000 3.151 -3.151", "Mo 3.151 0.000 -3.151", "Mo 4.722 4.722 -1.580", "Ti 0.000 0.000 0.000"]}}, "path_r2SCAN": {"columns": ["strain_percent", "stress_GPa", "energy_meV_per_atom", "volume_change_percent", "strain_along_x_percent", "strain_along_y_percent", "the_Mo–Mo_bond_that_stretches_most_ang"], "rows": ["0.0 | 0.01 | 0.0 | 0.0 | 0.0 | 0.0 | 3.16", "1.0 | 3.78 | 1.8 | 0.5 | -0.3 | -0.3 | 3.194", "2.5 | 9.1 | 11.2 | 1.2 | -0.6 | -0.6 | 3.243", "5.0 | 17.0 | 42.7 | 2.4 | -1.3 | -1.3 | 3.327", "7.5 | 23.5 | 91.0 | 3.6 | -1.8 | -1.8 | 3.41", "10.0 | 28.5 | 152.0 | 4.7 | -2.4 | -2.4 | 3.493", "12.5 | 30.9 | 220.8 | 5.4 | -3.2 | -3.2 | 3.576", "15.0 | 31.4 | 291.8 | 6.0 | -4.0 | -4.0 | 3.672", "17.5 | 30.7 | 361.4 | 6.2 | -4.9 | -4.9 | 3.754"]}, "path_PBEsol_strain_percent_and_stress_GPa": "0.0 0.0; 1.0 3.67; 2.5 8.86; 5.0 16.7; 7.5 23.2; 10.0 27.8; 12.5 30.1; 13.8 30.3; 15.0 30.2; 16.2 29.3; 17.5 27.6", "path_RPBE_strain_percent_and_stress_GPa": "0.0 0.0; 1.0 3.38; 2.5 8.11; 5.0 15.1; 7.5 20.9; 10.0 25.1; 12.5 27.1; 13.9 27.3; 15.0 27.3; 16.2 26.7; 17.5 25.6", "at_the_highest_stress_r2SCAN": {"space_group": "P4/mmm (123)", "stresses_xx_yy_zz_yz_xz_xy_GPa_tension_positive": [0.0, 0.0, 31.4, 0.0, 0.0, 0.0], "bonds_in_the_cell_with_their_lengths_unstrained_and_here_ang": ["4 Mo–Mo: 3.16 to 3.67", "2 Mo–Ti: 3.15 to 3.62", "6 Mo–Mo: 3.15 to 3.62", "4 Mo–Mo: 3.14 to 3.58", "24 Mo–Mo: 2.73 to 2.82", "8 Mo–Ti: 2.74 to 2.82", "8 Mo–Mo: 2.72 to 2.79", "2 more sets", "8 Mo–Mo: 3.16 to 3.03", "12 Mo–Mo: 3.15 to 3.02", "4 Mo–Ti: 3.15 to 3.02"], "structure": {"cell_ang": [[0.0, 6.05, 0.0], [6.05, 0.0, 0.0], [0.0, 0.0, -7.247]], "atoms_ang": ["Mo 1.514 4.536 -5.411", "Mo 4.536 1.514 -5.411", "Mo 0.000 0.000 -3.624", "Mo 1.514 1.514 -1.836", "Mo 3.025 0.000 0.000", "Mo 0.000 3.025 0.000", "Mo 1.514 1.514 -5.411", "Mo 3.025 3.025 -3.624", "Mo 4.536 1.514 -1.836", "Mo 1.514 4.536 -1.836", "Mo 3.025 3.025 0.000", "Mo 4.536 4.536 -5.411", "Mo 0.000 3.025 -3.624", "Mo 3.025 0.000 -3.624", "Mo 4.536 4.536 -1.836", "Ti 0.000 0.000 0.000"]}}, "run_times": ["r²SCAN relaxation of the crystal, in VASP, 2 runs (1 atoms): 29 to 178 s each on 16 vCPUs (AMD EPYC).", "r²SCAN relaxations of the crystal with its guest, in VASP (16 atoms): 1,507 s on 32 vCPUs (AMD EPYC).", "r²SCAN relaxations along the path, in VASP, 3 runs (16 atoms): 1,242 to 1,412 s each on 32 vCPUs (AMD EPYC, Intel Xeon).", "r²SCAN relaxations along the path, in VASP, 2 runs (1 atoms): 404 to 839 s each on 16 vCPUs (AMD EPYC).", "r²SCAN phonons and stiffness of the unstrained crystal, in VASP (32 atoms): 2,504 s on 32 vCPUs (Intel Xeon).", "r²SCAN phonons and stiffness of the strained crystal, in VASP (32 atoms): 2,670 s on 32 vCPUs (Intel Xeon).", "r²SCAN single point at the peak, and a trial of moments, in VASP (16 atoms): 987 s on 32 vCPUs (Intel Xeon).", "PBEsol relaxation of the crystal, in VASP (16 atoms): 355 s on 32 vCPUs (AMD EPYC).", "PBEsol relaxations along the path, in VASP, 3 runs (16 atoms): 494 to 1,315 s each on 32 vCPUs (AMD EPYC, Intel Xeon).", "PBEsol relaxation of the crystal, in VASP (1 atoms): 20 s on 16 vCPUs (AMD EPYC).", "PBEsol relaxations along the path, in VASP (1 atoms): 135 s on 16 vCPUs (AMD EPYC).", "RPBE relaxation of the crystal, in VASP (16 atoms): 568 s on 32 vCPUs (Intel Xeon).", "RPBE relaxations along the path, in VASP, 3 runs (16 atoms): 1,223 to 1,318 s each on 32 vCPUs (AMD EPYC).", "RPBE relaxation of the crystal, in VASP (1 atoms): 20 s on 16 vCPUs (AMD EPYC).", "RPBE relaxations along the path, in VASP (1 atoms): 184 s on 16 vCPUs (AMD EPYC)."]}